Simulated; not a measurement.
{"formula": "SrSb2F10", "space_group": "Cc", "property": "effective masses", "method": {"name": "r²SCAN+rVV10 without spin–orbit coupling or phonons, as the bare bands' conductivity masses, averaged over each edge's carriers at 300 K", "program": "The DFT code and BoltzTraP2 26.3.1", "known_error": "We have no test on bands as narrow as its holes', whose masses depend strongly on the functional, and whose real carriers often hop as small polarons, while in our tests the electrons' masses of 12 semiconductors were 8% off HSE06's."}, "notes": ["The layers lie in the bc plane.", "A carrier's mass is the harmonic mean over directions.", "The distance to the next band is the least at one k-point, among the states within 0.1 eV of the edge.", "Values are capped at 50 mₑ. A heavier mass is only rough, and the interpolation's noise can make it far too light.", "Coordinates of k are in the reciprocal axes of the conventional cell.", "The remaining notes are on the crystal's structure and ground state.", "The gap of a halide in r²SCAN+rVV10 is typically 25 to 35% too narrow, by our tests."], "structure": {"cell": {"a": 17.475, "b": 4.732, "c": 10.019, "beta": 113.79}, "sites": [["Sr", "4a", 0, 0.0448, 0], ["Sb", "4a", 0.137, 0.4551, 0.3158], ["Sb", "4a", 0.3323, 0.0087, 0.6672], ["F", "4a", 0.0417, 0.4491, 0.6251], ["F", "4a", 0.0474, 0.266, 0.3544], ["F", "4a", 0.106, 0.2574, 0.936], ["F", "4a", 0.1248, 0.0549, 0.2156], ["F", "4a", 0.2379, 0.2492, 0.5978], ["F", "4a", 0.2871, 0.224, 0.2686], ["F", "4a", 0.2884, 0.2125, -0.0019], ["F", "4a", 0.3832, 0.2321, 0.8391], ["F", "4a", 0.3878, 0.2401, 0.5776], ["F", "4a", 0.429, 0.2309, 0.242]], "relaxed_in": "r²SCAN+rVV10", "starting_structure": "a guess, made by putting other elements into another crystal's structure, and relaxing or resizing it with learned potentials"}, "values": {"electron_mass_mₑ": 1.8, "electron_masses_by_direction_mₑ": {"along b": 1.5, "along c": 1.6, "normal to the bc plane": 2.5}, "electron_mass_within_layers_mₑ": 1.5, "electron_density_of_states_mass_mₑ": 1.6, "effective_density_of_conduction_states_at_300_K_per_cm3": 5.1e+19, "conduction_bottom_at": "zone-boundary point k = (1, 0, 0)", "distance_to_the_next_conduction_band_eV": 0.16, "hole_mass_mₑ": 8.5, "hole_masses_by_direction_mₑ": {"along b": 3.0, "along c": "over 50", "normal to the bc plane": "over 50"}, "hole_mass_within_layers_mₑ": 5.7, "hole_density_of_states_mass_mₑ": 15, "effective_density_of_valence_states_at_300_K_per_cm3": 1.4e+21, "valence_top_at": "zone-boundary point k = (0.5, 0.5, 0)", "distance_to_the_next_valence_band_eV": 0.0}, "ground_state": {"method": "r²SCAN+rVV10", "program": "dft", "energy_above_hull_meV_per_atom": 9, "magnetic_order": "none"}, "notes_on_the_results": {"notes": ["Holes, whose edge lies at the zone-boundary point k = (0.5, 0.5, 0): 2.97 mₑ along b, 77 along c and 900 normal to the bc plane, with a harmonic mean of 8.55. Within the layers the mass runs from 2.97 mₑ along b to 77 along c, with a harmonic mean of 5.71, or 5.60 with the heavier counted as 50. Their density-of-states mass, with all bands and valleys, is 14.6 mₑ. At the edge's own wavevector, the next band lies 0.02 eV lower. Among the states within 0.1 eV of the edge, that vertical distance falls to zero."]}, "run_times": {"this_property": ["r²SCAN+rVV10 single point with band energies, 5 runs (26 atoms, 36 k-points): from 19 s (bands at 43 k-points) to 77 s (bands at 320 k-points) on 16 vCPUs (AMD EPYC), summing to 4.1 min.", "BoltzTraP2, band interpolation and Boltzmann transport (26 atoms, 4 bands, 349 irreducible k-points): 3 s on 4 vCPUs (Intel Xeon).", "Together these used 66 vCPU-minutes."]}}